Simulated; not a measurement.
{"film": "amorphous In–W oxide (In:W = 5:1)", "defect": "one H in an oxygen vacancy", "series": "Single H atoms in oxygen vacancies in amorphous In–W oxide (In:W = 5:1), from site to site", "method": "Plane-wave PAW DFT in our DFT code, at the one k-point (¼, ¼, ¼) and at the film's own fixed lattice. r²SCAN found the structures, with the middle of a smooth cutoff at 330 eV in the searches and then at 540 eV. HSE06, DD-PBE0 and HISS are single points at those structures, at 510 eV. DD-PBE0 has 1/ε∞ = 0.258 of exact exchange, by the film's calculated ε∞, and HISS is a double range-separated hybrid. An even number of electrons was relaxed without spin, and then tested for a lower magnetic state in r²SCAN, but in the hybrids' single points only at saddles with a narrow gap, and where W has about a fifth or more of r²SCAN's highest filled level. \"HSE06, relaxed\" is no single point, but has each structure converged again in HSE06. At each charge DFT relaxed starting structures about the site, and for a full shell that stayed there a learned potential proposed more. The lowest form at the site was taken, which needn't be the lowest in the cell. Where hops were searched, it then settled, step by step, into any lower minimum that it reaches with its electrons kept, either over less than 0.2 eV or, if that minimum is no hop away, by a way no higher than its lowest hop. Values are for the settled form unless they say otherwise. No search was made for single electrons on one or two W ions, which r²SCAN may not hold. Only forms with the H on metal were searched, and a hydroxyl beside trapped electrons may lie lower, as one did by 1.1 eV in r²SCAN in a cell of amorphous SnO₂. Further electrons count as the defect's if a metal within 4.2 Å of the H has a good share of them, so their trap may be a new bond beside it. Some starts at −1 moved metals, an O or the H by 1 to 3 Å to make room for one, and how fast such a form arises is unknown. The learned potential followed up only the first round of those starts, and only where that gave a new or lower form. A hop moves an O or H by over 1.5 Å to another site, or changes what an H is bonded to. It keeps any trapped electrons at every minimum and saddle on its way, and in r²SCAN has a barrier back of at least 0.15 eV. Its barrier is r²SCAN's highest saddle over the start, with no zero-point energy or correction for images. Where it has several, those within 0.1 eV of that one were tested too, and some lower ones, as where its prefactor is large. Its rate adds the waiting time over any of them that lengthens the wait by a quarter or more in some method. An untested one may still be the slowest. A rate is along that one way, and counts no time in any minimum but the start. A hop's end may fall further. A single hop may be undone, so these aren't the activation energies of diffusion. Climbing-image nudged elastic bands (NEBs) ran towards the likeliest neighbouring minima. A saddle was sought at each hump, and any that converged was relaxed down both sides, until saddles, or NEBs with no hump, joined the two ends, or a few rounds had run. The lowest hops found are given, with each sort of end in turn. Rates are from harmonic transition-state theory with quantum modes and no thermal expansion, times Skodje and Truhlar's tunnelling factor for a parabolic barrier. A prefactor is one saddle's rate divided by exp(−barrier/kT), so it includes the zero-point energy, which the barrier leaves out. Every method's rate has r²SCAN's prefactor, in which any other mode within 15 cm⁻¹ of zero counts as 15. The modes are the whole cell's, at the lower cutoff. Structures and charges are r²SCAN's. A metal counts as bonded to O and to H within 2.65 and 2.45 Å for In and 2.55 and 2.25 Å for W. A bond to O is broken or made if it passes that by 0.15 Å on both sides. Coordinates are in Å from the O, the vacant site, the H or the middle of two H.", "film's_making": "The film is modelled by 6 cubic and periodic cells of 165 atoms, with no surface and no hydrogen of their own. They're fully oxidised (In at +3, W at +6), so no cation dopes them, and they have no carriers. A learned potential cooled each from a melt, at 30 K/ps from 1,900 to 700 K, at no pressure. Its cations began mixed at random, and cells so small can't show whether they would separate. r²SCAN relaxed the cells to zero pressure, though a cube keeps a shear stress, mostly of 1 to 2 GPa, and aged them: it put a vacancy (neutral, and +2) or a proton at each O, or a hydride beside each metal atom, relaxed, undid that and relaxed again, and kept forms that were over 0.04 eV lower with no O–O or metal–metal bond. A wider search can still find lower ones. A sputtered or ALD film isn't made so, and its structure may differ.", "known_errors": "A random sample of defects was repeated, across some tens of amorphous oxides of In or Sn with various other cations. At the same structures, 55 r²SCAN barriers differed in VASP by 0.04 eV (root mean square; 5% of their mean). Against the RPA at the same structures, 227 barriers differed by 14% of their mean in r²SCAN, 8% in HSE06, 7% in DD-PBE0 and 18% in HISS (root mean squares). On average r²SCAN's were 7% lower, and HISS's 7% higher. The following tests are of the same methods in amorphous In–Ga–Zn oxides, and not in this film. At 34 sites r²SCAN's search was repeated with twice the effort and another seed. Of their 50 lowest barriers, 37 stayed within 0.05 eV. The rest moved by a median of 24%, and three several-fold, mostly as the defect began in another form. At the full cutoff and with opposite finite differences, 12 hops' r²SCAN prefactors moved by 0.08 of a decade (root mean square; 20%), but the harmonic approximation itself wasn't tested. Converged again in cells eight times as large, in r²SCAN at the lower cutoff, 61 barriers moved by 0.10 eV (root mean square; 12% of their mean), and most where the defect rearranges the film widely. Nine more had saddles whose filled level lay over r²SCAN's conduction edge or within 0.3 eV of it, and at least four of those ionised. Even with their electrons kept at the defect, the nine fell by 25% on average (17% in HSE06 at those structures), and two by over 75%.", "lab_check": "Nothing that this method gives for defects in this film has been checked against measurements. Against six measured amorphous oxides with Sn or Mg, HSE06's gaps were on average 31% too narrow, and HISS's and DD-PBE0's 12 and 15% off (root mean squares). What follows is of the same method in oxides of In, Ga and Zn alone. We found no measured barrier or rate that is known to be this defect's, so these values are unchecked. Models of films' anneals and transistors' drift that were built on like calculations have missed their tests against measurements.", "cell": {"atoms": "In50 W10 O105", "side_Å": 13.17, "film's_density_g/cm³": 6.73}, "site": "cell 5, site 138 (In2W2), an O that was chosen at random, apart from its cell's others", "charges": [{"charge": "+1", "start": {"vacant_O_site_in_the_perfect_film": {"its_metals_(and_how_many_O_each_has)": "W at 1.97 Å (5 O), In at 2.20 Å (6 O), W at 2.35 Å (6 O), In at 2.52 Å (6 O)", "Bader_charge_e": -1.25, "electron's_potential_energy_over_the_mean_at_O_eV": -0.01}, "hydrogen_is": "H on metal", "hydrogen": [{"nearest_O_Å": 2.303, "its_metals": "W at 1.82 Å (4 O)", "Bader_charge_e": -0.47}]}, "search": "36 relaxations at neighbouring places, 15 NEBs and 21 saddles", "ionising": "It can give electrons to the conduction band, as it becomes a hydroxyl. In r²SCAN the lowest such way found has its top 1.33 eV over the start. That is only an upper bound, and has no rate, since the band lies well over its true edge at this k-point.", "hops": [{"hop": "H moves among the metals, but ends on the same ones", "saddles_on_the_way": 1, "H_moves_Å": [2.68], "film's_change": {"furthest_move": "O by 1.94 Å", "move_over_0.5_Å": "3 O", "bonds_broken": "1 In–O", "bonds_made": "1 In–O"}, "saddle": {"its_unstable_mode_moves_most": "H", "hydrogen": [{"nearest_O_Å": 2.289, "its_metals": "W at 1.78 Å (4 O)", "Bader_charge_e": -0.45}], "atoms_within_3.5_Å_of_the_moving_H_xyz": "H 0.00 0.00 0.00; W -0.43 -1.15 1.29; O 1.08 -2.00 0.31; O 0.96 1.69 -1.35; O -2.05 -1.14 0.65; O -0.28 0.20 2.41; In 2.01 -0.39 -1.48; O 0.54 -1.50 -2.37; W 1.82 2.38 0.14; O 0.34 2.99 0.97; O 2.44 1.50 1.62; In -2.87 0.89 -1.49; O -1.98 2.68 -0.78; O -1.40 0.92 -2.99", "imaginary_wavenumber_cm⁻¹": 151}, "end": {"hydrogen_is": "H on metal", "hydrogen": [{"nearest_O_Å": 2.267, "its_metals": "W at 1.74 Å (4 O)", "Bader_charge_e": -0.38}]}, "end_over_the_start_eV": {"r²SCAN": 0.4, "HSE06": 0.31, "DD-PBE0": 0.3, "HISS": 0.19, "HSE06, relaxed": 0.32}, "barrier_eV": {"r²SCAN": 0.76, "HSE06": 0.66, "DD-PBE0": 0.65, "HISS": 0.55, "HSE06, relaxed": 0.68}, "barrier's_range_across_methods": {"eV": 0.21, "percent_of_their_mean": 31}, "zero-point_change_eV": 0.03, "rates": {"100 °C": {"prefactor_THz": 3.0, "log10_of_the_rate_per_second": {"r²SCAN": 2.2, "HSE06": 3.5, "DD-PBE0": 3.6, "HISS": 5.0, "HSE06, relaxed": 3.3}, "range_in_decades": 2.8, "H's_rate_over_D's": 1.0}, "250 °C": {"prefactor_THz": 4.1, "log10_of_the_rate_per_second": {"r²SCAN": 5.3, "HSE06": 6.2, "DD-PBE0": 6.3, "HISS": 7.3, "HSE06, relaxed": 6.1}, "range_in_decades": 2.0, "H's_rate_over_D's": 1.0}, "400 °C": {"prefactor_THz": 4.7, "log10_of_the_rate_per_second": {"r²SCAN": 7.0, "HSE06": 7.7, "DD-PBE0": 7.8, "HISS": 8.5, "HSE06, relaxed": 7.6}, "range_in_decades": 1.6, "H's_rate_over_D's": 1.0}}}, {"hop": "H moves among the metals", "saddles_on_the_way": 1, "H_moves_Å": [2.17], "film's_change": {"furthest_move": "O by 1.34 Å", "move_over_0.5_Å": "2 O and 2 In", "bonds_broken": "3 In–O", "bonds_made": "1 In–O"}, "saddle": {"its_unstable_mode_moves_most": "H", "hydrogen": [{"nearest_O_Å": 2.369, "its_metals": "W at 2.12 Å (4 O), In at 2.33 Å (4 O)", "Bader_charge_e": -0.51}], "atoms_within_3.5_Å_of_the_moving_H_xyz": "H 0.00 0.00 0.00; W -1.51 -0.82 -1.26; In 1.45 1.67 0.74; O -2.27 0.60 -0.35; O 0.15 -1.13 -2.10; In -1.60 0.51 1.81; O 0.92 -2.43 0.63; O -0.30 2.15 1.64; O -0.48 -0.97 2.82; In 1.85 -2.09 -1.16; O 1.95 2.03 -1.23; In 1.57 -1.34 2.36; O -0.64 2.63 -1.65; O -2.04 -2.38 -0.62; O 3.21 -0.65 -0.49; O 2.55 0.60 2.10", "imaginary_wavenumber_cm⁻¹": 239}, "end": {"hydrogen_is": "H on metal", "hydrogen": [{"nearest_O_Å": 2.527, "its_metals": "In at 1.80 Å (4 O)", "Bader_charge_e": -0.44}]}, "end_over_the_start_eV": {"r²SCAN": 0.37, "HSE06": 0.42, "DD-PBE0": 0.41, "HISS": 0.49, "HSE06, relaxed": 0.43}, "barrier_eV": {"r²SCAN": 0.9, "HSE06": 1.0, "DD-PBE0": 1.0, "HISS": 1.11, "HSE06, relaxed": 1.01}, "barrier's_range_across_methods": {"eV": 0.21, "percent_of_their_mean": 21}, "zero-point_change_eV": -0.07, "rates": {"100 °C": {"prefactor_THz": 60.0, "log10_of_the_rate_per_second": {"r²SCAN": 1.6, "HSE06": 0.2, "DD-PBE0": 0.2, "HISS": -1.2, "HSE06, relaxed": 0.1}, "range_in_decades": 2.8, "H's_rate_over_D's": 1.7}, "250 °C": {"prefactor_THz": 41.0, "log10_of_the_rate_per_second": {"r²SCAN": 4.9, "HSE06": 3.9, "DD-PBE0": 3.9, "HISS": 2.9, "HSE06, relaxed": 3.9}, "range_in_decades": 2.0, "H's_rate_over_D's": 1.4}, "400 °C": {"prefactor_THz": 34.0, "log10_of_the_rate_per_second": {"r²SCAN": 6.8, "HSE06": 6.0, "DD-PBE0": 6.0, "HISS": 5.2, "HSE06, relaxed": 5.9}, "range_in_decades": 1.6, "H's_rate_over_D's": 1.3}}}, {"hop": "from H on metal to a hydroxyl", "saddles_on_the_way": 2, "at_the_highest": "a rearrangement on the way", "H_moves_Å": [2.56], "film's_change": {"furthest_move": "W by 1.49 Å", "move_over_0.5_Å": "1 W and 4 O", "bonds_broken": "1 In–O and 1 W–O", "bonds_made": "1 In–O and 1 W–O"}, "saddle": {"its_unstable_mode_moves_most": "H", "hydrogen": [{"nearest_O_Å": 2.133, "its_metals": "W at 1.70 Å (5 O)", "Bader_charge_e": -0.3}], "atoms_within_3.5_Å_of_the_moving_H_xyz": "H 0.00 0.00 0.00; W -1.54 -0.69 0.20; O -1.62 1.18 0.73; O 0.12 -1.68 -1.35; O 1.01 -1.52 1.61; In 1.97 -1.69 -0.22; O -2.48 -0.53 -1.23; O 1.84 2.24 0.11; O -1.53 -2.52 0.68; In 1.00 -0.29 -2.98; O -0.02 1.69 -2.68; W 1.00 2.70 -1.45; In -1.40 0.99 2.88; O -2.68 -0.61 1.98; O -0.46 3.38 -0.66; O 3.42 -0.31 0.56", "imaginary_wavenumber_cm⁻¹": 54}, "end": {"hydrogen_is": "a hydroxyl", "hydrogen": [{"nearest_O_Å": 0.976, "next_O_Å": 1.82, "between_those_O_Å": 2.79, "nearest_O's_metals": "In at 2.14 Å (5 O), In at 2.18 Å (5 O)", "Bader_charge_e": 0.61}], "trapped_electrons": {"of_the_highest_filled_level": "W with 4 O has 40% (and gains 0.74 e), In with 5 O has 8% (and gains 0.18 e)", "closest_of_those_metals": "W–In at 3.20 Å, against 4.54 in the perfect film"}}, "end_over_the_start_eV": {"r²SCAN": 0.64, "HSE06": 0.48, "DD-PBE0": 0.48, "HISS": 0.46, "HSE06, relaxed": 0.48}, "barrier_eV": {"r²SCAN": 1.57, "HSE06": 1.69, "DD-PBE0": 1.7, "HISS": 1.91, "HSE06, relaxed": 1.69}, "barrier's_range_across_methods": {"eV": 0.35, "percent_of_their_mean": 20}, "zero-point_change_eV": -0.02, "rates": {"100 °C": {"prefactor_THz": 15.0, "log10_of_the_rate_per_second": {"r²SCAN": -8.0, "HSE06": -9.6, "DD-PBE0": -9.8, "HISS": -12.7, "HSE06, relaxed": -9.7}, "range_in_decades": 4.7, "H's_rate_over_D's": 0.8}, "250 °C": {"prefactor_THz": 15.0, "log10_of_the_rate_per_second": {"r²SCAN": -1.9, "HSE06": -3.1, "DD-PBE0": -3.2, "HISS": -5.2, "HSE06, relaxed": -3.1}, "range_in_decades": 3.3, "H's_rate_over_D's": 0.9}, "400 °C": {"prefactor_THz": 16.0, "log10_of_the_rate_per_second": {"r²SCAN": 1.5, "HSE06": 0.6, "DD-PBE0": 0.5, "HISS": -1.1, "HSE06, relaxed": 0.6}, "range_in_decades": 2.6, "H's_rate_over_D's": 0.9}}}]}], "note_on_the_runs": "A run of rough relaxations has up to four, with the time of all and the steps of the longest.", "run_times": ["rough r²SCAN relaxations of a search, in our DFT code, 9 runs (165 atoms): 743 to 1,908 s each on 4 vCPUs (AMD EPYC, Intel Xeon).", "rough r²SCAN bands, with their saddles and descents, in our DFT code, 15 runs (165 atoms): 729 to 5,756 s each on 4 vCPUs (AMD EPYC, AMD EPYC 9755, Intel Xeon).", "r²SCAN saddle search and single point, in our DFT code, 4 runs (165 atoms): 329 to 915 s each on 8 vCPUs (AMD EPYC, AMD EPYC 9755, Intel Xeon).", "single points in HSE06, DD-PBE0, HISS, with the search for lower states, in our DFT code, 6 runs (165 atoms): 47 to 158 s each on one H100.", "HSE06 saddle search and single point, in our DFT code, 3 runs (165 atoms): 40 to 49 s each on one H100.", "r²SCAN relaxation and single point, in our DFT code, 3 runs (165 atoms): 329 to 788 s each on 8 vCPUs (AMD EPYC, AMD EPYC 9755).", "HSE06 relaxation and single point, in our DFT code, 3 runs (165 atoms): 24 to 55 s each on one H100.", "the whole cell's rough r²SCAN force constants, by finite differences, in our DFT code, 5 runs (165 atoms): 163 to 298 s each on one H100.", "single points in r²SCAN, HSE06, DD-PBE0, HISS, with the search for lower states, in our DFT code, 3 runs (165 atoms): 52 to 194 s each on one H100."]}